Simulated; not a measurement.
{"formula": "Bi6ZnO8(SO4)2", "space_group": "C2", "property": "Bader charges", "method": {"name": "r²SCAN, with Bader's analysis of the density", "program": "our DFT code", "known_error": "In our tests on over 100 crystals, our DFT code's and VASP's mean charges of an element differed by 0.01 e in the median, and by about 0.3 e at most, in perchlorates, where our DFT code's match a calculation with all the electrons."}, "notes": ["Sites are numbered by element in the order of the structure's list, and are given only where an element's atoms differ by 0.05 e or more.", "A Bader charge is not an oxidation state: in a salt it's usually smaller, and in an alloy it also counts how the atoms share the space.", "Our own script averages the atoms' charges, and gives any maximum of the density on a bond between two like atoms of a non-metal or metalloid to those atoms.", "The values leave out spin–orbit coupling.", "The remaining notes are on the crystal's structure and ground state.", "With spin–orbit coupling a gap in r²SCAN is usually too narrow, so it needn't be nearer the real one than the gap without."], "values": {"mean_charges_e": {"Bi": 1.98, "Zn": 1.39, "S": 4.05, "O": -1.34}, "charges_of_unlike_sites_e": {"O1": -1.25, "O2": -1.24, "O3": -1.43, "O4": -1.24, "O5": -1.45, "O6": -1.43, "O7": -1.23, "O8": -1.23, "O9": -1.43}, "mean_basin_volumes_Å3": {"Bi": 19.4, "Zn": 9.9, "S": 3.5, "O": 14.3}}, "structure": {"cell": {"a": 15.268, "b": 5.613, "c": 11.163, "beta": 130.96}, "sites": [["Bi", "4c", 0.0208, 0, 0.6933], ["Bi", "4c", 0.1546, 0.5049, 0.6464], ["Bi", "4c", 0.16, 0.5799, 0.9946], ["Zn", "2a", 0, 0.0087, 0], ["S", "4c", 0.1507, 0.4595, 0.2906], ["O", "2b", 0, 0.2734, 0.5], ["O", "2b", 0, 0.7549, 0.5], ["O", "4c", 0.0696, 0.4878, 0.3207], ["O", "4c", 0.0909, 0.9307, 0.9482], ["O", "4c", 0.1167, 0.2433, 0.1903], ["O", "4c", 0.1381, 0.6706, 0.199], ["O", "4c", 0.163, 0.7319, 0.8139], ["O", "4c", 0.1727, 0.2353, 0.8168], ["O", "4c", 0.2288, 0.9341, 0.5624]], "relaxed_in": "r²SCAN", "starting_structure": "a guess, made by putting other elements into another crystal's structure, and relaxing or resizing it with learned potentials"}, "ground_state": {"method": "r²SCAN", "program": "our DFT code", "energy_above_hull_meV_per_atom": 0, "magnetic_order": "none"}, "notes_on_the_results": {"notes": ["The remaining notes are on the crystal's structure and ground state.", "Without spin–orbit coupling, a wide gap in r²SCAN of an oxide of Bi is typically within about 10% of the measured edge of absorption."]}, "run_times": {"this_property": ["Our DFT code, r²SCAN single point with Bader charges (25 atoms, 120 k-points): 22 s on 16 vCPUs (AMD EPYC)."]}}